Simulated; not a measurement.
{"material": "amorphous Si₅₅Y₄₅ oxynitride with 12% N", "family": "silicate, aluminate and oxynitride glasses", "design": {"Al": 0, "Mg": 0, "Sr": 0, "La": 0, "Y": 45, "Sc": 0, "Ta": 0, "Ti": 0, "nitrogen": 12}, "nominal_atomic_percent": {"Si": 20.56, "Y": 16.82, "O": 55.1, "N": 7.51}, "method": "One small cell of this glass, which a learned potential quenched from the melt. r²SCAN in the DFT code relaxed the atoms without spin, in a cell whose volume the potential had set, and HSE06 was run on the result. A gap lies between a cell's highest filled and lowest empty levels at Γ, so tail and defect states count. The formation energy is from the elements' crystals and O₂ and N₂ molecules, with no correction. The quench is many orders of magnitude faster than any real melt's, and the glass has no hydrogen or pores, so a deposited film may be denser or lighter. This composition may crystallise, unmix or lose nitrogen when it is really melted.", "check_against_measurements": "None of these values has been checked against measurements.", "atoms_in_the_cell": {"N": 7, "O": 43, "Si": 17, "Y": 13}, "shows_crystalline_order": false, "formation_energy_ev_per_atom": -3.009, "r2scan_gap_ev": 4.335, "hse06_gap_ev": 5.313, "relaxation": {"converged": true, "steps": 7, "energy_change_ev": -0.151, "largest_force_left_ev_per_angstrom": 0.042}, "structure_from_the_learned_potential": {"cubic_cell_side_angstrom": 10.221, "positions_angstrom": {"N": [[6.607, 3.384, 5.208], [5.204, 6.406, 4.383], [6.179, 4.385, 2.584], [6.193, 1.58, 2.863], [4.956, 7.659, 6.478], [4.298, 6.485, 1.699], [7.038, 8.628, 8.321]], "O": [[9.047, 1.464, 0.942], [8.771, 7.085, 4.13], [0.741, 5.637, 3.616], [0.875, 7.866, 0.256], [6.735, 6.28, 0.578], [1.971, 5.278, 8.709], [5.866, 8.773, 0.942], [2.94, 7.89, 4.458], [6.772, 5.551, 6.746], [8.348, 4.439, 0.83], [2.047, 9.058, 8.31], [2.541, 9.452, 2.055], [8.224, 9.715, 3.65], [8.501, 2.891, 3.412], [9.551, 9.299, 8.887], [1.621, 1.665, 2.269], [2.608, 1.157, 6.15], [3.525, 1.131, 0.465], [8.96, 4.877, 5.429], [4.152, 2.612, 7.967], [0.265, 1.274, 5.108], [4.231, 4.966, 6.502], [3.839, 1.318, 3.84], [3.645, 4.428, 3.435], [0.656, 1.74, 7.74], [0.258, 3.599, 9.652], [4.971, 9.87, 8.208], [9.137, 6.795, 8.308], [5.857, 0.792, 5.479], [7.553, 0.969, 7.508], [1.162, 0.295, 10.188], [2.868, 3.804, 0.357], [8.422, 3.596, 7.493], [5.161, 9.175, 3.881], [0.491, 8.649, 3.418], [5.679, 3.872, 0.07], [0.847, 5.427, 1.06], [4.857, 7.189, 9.215], [1.493, 3.612, 6.016], [8.892, 8.911, 6.357], [0.647, 6.381, 6.008], [6.84, 0.885, 9.833], [8.706, 8.189, 1.708]], "Si": [[6.758, 4.654, 0.978], [5.321, 0.596, 3.965], [9.862, 6.067, 4.744], [4.858, 5.49, 2.974], [7.646, 4.237, 6.203], [4.54, 7.968, 4.774], [8.667, 8.319, 7.819], [6.914, 3.055, 3.547], [5.396, 8.227, 8.026], [6.604, 0.097, 8.478], [5.405, 6.034, 6.045], [1.186, 2.009, 6.244], [9.124, 8.429, 3.265], [2.201, 0.556, 1.22], [5.383, 7.298, 0.653], [0.89, 9.053, 9.401], [1.516, 4.537, 10.103]], "Y": [[4.508, 2.571, 5.896], [2.46, 5.449, 5.089], [9.147, 6.583, 0.345], [0.07, 4.88, 7.535], [9.035, 1.864, 9.053], [7.43, 0.014, 1.506], [4.176, 2.735, 1.851], [4.167, 4.55, 8.855], [9.966, 3.079, 1.908], [2.954, 0.828, 8.479], [1.961, 7.287, 2.138], [1.946, 10.197, 4.134], [8.308, 0.627, 5.491]]}}, "structure_relaxed_by_dft": {"cubic_cell_side_angstrom": 10.221, "positions_angstrom": {"N": [[6.593, 3.43, 5.199], [5.194, 6.396, 4.39], [6.153, 4.369, 2.561], [6.199, 1.59, 2.905], [4.998, 7.673, 6.472], [4.284, 6.472, 1.706], [7.046, 8.612, 8.339]], "O": [[9.049, 1.435, 0.937], [8.768, 7.044, 4.103], [0.806, 5.681, 3.643], [0.88, 7.849, 0.223], [6.72, 6.272, 0.565], [1.959, 5.254, 8.711], [5.839, 8.764, 0.964], [2.963, 7.906, 4.488], [6.83, 5.597, 6.742], [8.345, 4.43, 0.838], [2.005, 9.051, 8.243], [2.553, 9.426, 2.045], [8.21, 9.688, 3.657], [8.508, 2.947, 3.4], [9.545, 9.293, 8.885], [1.582, 1.61, 2.269], [2.603, 1.145, 6.143], [3.524, 1.131, 0.482], [9.018, 4.863, 5.439], [4.121, 2.622, 7.959], [0.258, 1.307, 5.106], [4.28, 4.982, 6.538], [3.815, 1.301, 3.806], [3.657, 4.417, 3.486], [0.646, 1.79, 7.728], [0.257, 3.569, 9.695], [4.981, 9.858, 8.222], [9.137, 6.782, 8.312], [5.793, 0.839, 5.509], [7.568, 0.927, 7.497], [1.21, 0.272, 10.156], [2.867, 3.835, 0.395], [8.402, 3.615, 7.492], [5.18, 9.197, 3.884], [0.472, 8.635, 3.415], [5.703, 3.841, 0.047], [0.831, 5.446, 1.049], [4.839, 7.185, 9.222], [1.57, 3.616, 6.013], [8.902, 8.879, 6.351], [0.645, 6.411, 6.021], [6.845, 0.901, 9.825], [8.687, 8.19, 1.698]], "Si": [[6.755, 4.649, 0.961], [5.3, 0.615, 3.994], [9.888, 6.079, 4.745], [4.852, 5.474, 2.98], [7.658, 4.259, 6.184], [4.574, 7.977, 4.763], [8.673, 8.308, 7.822], [6.919, 3.077, 3.552], [5.401, 8.221, 8.039], [6.614, 0.078, 8.488], [5.444, 6.042, 6.047], [1.201, 2.017, 6.236], [9.104, 8.406, 3.256], [2.204, 0.534, 1.215], [5.374, 7.291, 0.663], [0.886, 9.047, 9.371], [1.504, 4.535, 10.107]], "Y": [[4.447, 2.623, 5.875], [2.486, 5.558, 5.139], [9.123, 6.579, 0.334], [0.073, 4.866, 7.517], [8.991, 1.876, 9.047], [7.403, 0.019, 1.523], [4.209, 2.717, 1.86], [4.164, 4.544, 8.87], [9.958, 3.05, 1.889], [2.933, 0.806, 8.477], [1.949, 7.286, 2.101], [1.907, 10.199, 4.12], [8.307, 0.595, 5.494]]}}, "run_times": ["a learned potential's quench at 7 K/ps in LAMMPS, 4 melts to a run, 4 runs (396 to 401 atoms): 3,582 to 3,708 s each on 4 vCPUs (AMD EPYC).", "a learned potential's quench of 6 small cells in LAMMPS (80 atoms): 224 s on 4 vCPUs (AMD EPYC).", "r²SCAN relaxation, 6 runs (80 to 83 atoms): 24 to 101 s each on 16 vCPUs (AMD EPYC, Intel Xeon).", "r²SCAN single point, 6 runs (80 to 83 atoms): 5 to 14 s each on 16 vCPUs (AMD EPYC, Intel Xeon).", "HSE06 single point, 6 runs (80 to 83 atoms): 19 to 41 s each on 16 vCPUs (AMD EPYC, Intel Xeon)."]}